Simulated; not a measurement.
{"series": "Pairs of Mg on a site of Ga with a defect on a site of Ga in zinc-blende GaAs, at the charge 0", "what_changes": "the partner", "about": "These values are gathered from the members' own records, and the series may have further members that aren't given here. A pair of members is compared in the methods that have both. The methods disagree on it if two put it in opposite orders, each by more than any stated margin, and it's otherwise too close to tell if one is within that margin. Signs are counted likewise. A percentage is null where the mean size is within the margin. Agreement between methods doesn't show that they're right.", "quantities": [{"quantity": "the relaxation volume, in Å³", "methods_and_checks": ["Plane-wave PAW DFT, from supercells' stresses, with each method on its own lattice. Against measurements, and as a share of their mean size, HSE06 missed the volumes of 12 dopants in Si, Ge, GaAs and diamond by 20% on average, the pressure shifts of 16 levels in Si, Ge, GaAs and InP by 19%, and the traceless dipoles of 6 defects in Si and diamond by 26%, with every clear sign right. Most of those levels' shifts are largely the band's own. No other host was checked, and so no oxide or nitride."], "members": [{"member": "As on a site of Ga", "HSE06": 13.8, "DD-r²SCAN": 14.3, "r²SCAN": 14.6}, {"member": "Si on a site of Ga", "HSE06": 3.2, "DD-r²SCAN": 3.8, "r²SCAN": 3.9}, {"member": "Sn on a site of Ga", "HSE06": 17.8, "DD-r²SCAN": 18.2, "r²SCAN": 18.5}], "agreement": {"margin": 0.7, "all methods": {"on_each_member's_sign": {"agree": 3, "disagree": 0}, "on_each_pair's_order": {"agree": 3, "disagree": 0}}, "DD-r²SCAN against HSE06": {"on_each_member's_sign": {"agree": 3, "disagree": 0}, "on_each_pair's_order": {"agree": 3, "disagree": 0}, "mean_difference": 0.5, "mean_absolute_difference_as_percent_of_the_mean_size": 4.3, "mean_absolute_difference_in_changes_between_members_as_percent_of_their_mean_size": 1.4}, "r²SCAN against HSE06": {"on_each_member's_sign": {"agree": 3, "disagree": 0}, "on_each_pair's_order": {"agree": 3, "disagree": 0}, "mean_difference": 0.733, "mean_absolute_difference_as_percent_of_the_mean_size": 6.3, "mean_absolute_difference_in_changes_between_members_as_percent_of_their_mean_size": 0.7}}}]}